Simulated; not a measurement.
{"series": "Adsorption of H2O on the Cl-ended (100) faces of Si and Ge, beyond DFT", "what_changes": "the share of Ge", "about": "These values are gathered from the members' own records, and the series may have further members that aren't given here. A pair of members is compared in the methods that have both. The methods disagree on it if two put it in opposite orders, each by more than any stated margin, and it's otherwise too close to tell if one is within that margin. Signs are counted likewise. A percentage is null where the mean size is within the margin. Agreement between methods doesn't show that they're right.", "quantities": [{"quantity": "adsorption energy, in eV", "methods_and_checks": ["Plane-wave PAW DFT, with one adsorbate in a periodic slab's cell. A learned potential proposed the poses, r²SCAN+rVV10 relaxed the best, and the other functionals took its lowest structure, which they relaxed again on metals and left as it was elsewhere, so another form may be lower in them. Each value is for the lowest structure found in which the adsorbate stays whole, counted from the clean slab and the free adsorbate, and is negative for binding. A member that reacted in every start, or in effect in its lowest structure, is missing. Reactions weren't searched for and no barrier was calculated, so a member with no remark on a lower product may be only metastable too. Members can also differ in their cell, as each one's coverage shows, and unlike surfaces in their slab's thickness and in how fully they're ended. The methods beyond DFT are single points on r²SCAN+rVV10's structures. The RPA takes the whole slab and PBEsol's orbitals, and rSE adds renormalised single excitations. A CCSD(T)-corrected value is RPA+rSE's on the slab, or failing that r²SCAN+rVV10's, plus CCSD(T)'s difference from it on a capped cluster."], "members": [{"member": "Si(100)-(2×1), with one Cl on each dimer atom", "note": "0.8 per nm²; hydrogen-bonded, reaching below the outermost atoms; in r²SCAN+rVV10 its class is unchecked against measurements; in CCSD(T) its class is unchecked against measurements", "CCSD(T)-corrected": -0.32, "RPA+rSE": -0.43, "RPA": -0.21, "r²SCAN+rVV10": -0.39, "rev-vdW-DF2": -0.32, "RPBE-D3": -0.2, "HSE06-D3": -0.32, "ωB97M-V": -0.44}, {"member": "Si₀.₅Ge₀.₅(100)-(2×1), with one Cl on each dimer atom", "note": "0.8 per nm²; hydrogen-bonded, reaching below the outermost atoms; in r²SCAN+rVV10 its class is unchecked against measurements; in RPA+rSE its class is unchecked against measurements", "RPA+rSE": -0.56, "RPA": -0.35, "r²SCAN+rVV10": -0.53, "rev-vdW-DF2": -0.45, "RPBE-D3": -0.34, "HSE06-D3": -0.45, "ωB97M-V": -0.57}, {"member": "Ge(100)-(2×1), with one Cl on each dimer atom", "note": "0.8 per nm²; hydrogen-bonded, reaching below the outermost atoms; in r²SCAN+rVV10 its class is unchecked against measurements; in RPA+rSE its class is unchecked against measurements", "RPA+rSE": -0.6, "RPA": -0.42, "r²SCAN+rVV10": -0.58, "rev-vdW-DF2": -0.5, "RPBE-D3": -0.42, "HSE06-D3": -0.5, "ωB97M-V": -0.61}], "agreement": {"margin": 0.05, "all methods": {"on_each_member's_sign": {"agree": 3, "disagree": 0}, "on_each_pair's_order": {"agree": 2, "disagree": 0, "too_close_to_tell": 1}}, "RPA against RPA+rSE": {"on_each_member's_sign": {"agree": 3, "disagree": 0}, "on_each_pair's_order": {"agree": 2, "disagree": 0, "too_close_to_tell": 1}, "mean_difference": 0.203, "mean_absolute_difference_as_percent_of_the_mean_size": 38.4, "mean_absolute_difference_in_changes_between_members_as_percent_of_their_mean_size": 23.5}, "r²SCAN+rVV10 against RPA+rSE": {"on_each_member's_sign": {"agree": 3, "disagree": 0}, "on_each_pair's_order": {"agree": 2, "disagree": 0, "too_close_to_tell": 1}, "mean_difference": 0.03, "mean_absolute_difference_as_percent_of_the_mean_size": 5.7, "mean_absolute_difference_in_changes_between_members_as_percent_of_their_mean_size": 11.8}, "rev-vdW-DF2 against RPA+rSE": {"on_each_member's_sign": {"agree": 3, "disagree": 0}, "on_each_pair's_order": {"agree": 2, "disagree": 0, "too_close_to_tell": 1}, "mean_difference": 0.107, "mean_absolute_difference_as_percent_of_the_mean_size": 20.1, "mean_absolute_difference_in_changes_between_members_as_percent_of_their_mean_size": 5.9}, "RPBE-D3 against RPA+rSE": {"on_each_member's_sign": {"agree": 3, "disagree": 0}, "on_each_pair's_order": {"agree": 2, "disagree": 0, "too_close_to_tell": 1}, "mean_difference": 0.21, "mean_absolute_difference_as_percent_of_the_mean_size": 39.6, "mean_absolute_difference_in_changes_between_members_as_percent_of_their_mean_size": 29.4}, "HSE06-D3 against RPA+rSE": {"on_each_member's_sign": {"agree": 3, "disagree": 0}, "on_each_pair's_order": {"agree": 2, "disagree": 0, "too_close_to_tell": 1}, "mean_difference": 0.107, "mean_absolute_difference_as_percent_of_the_mean_size": 20.1, "mean_absolute_difference_in_changes_between_members_as_percent_of_their_mean_size": 5.9}, "ωB97M-V against RPA+rSE": {"on_each_member's_sign": {"agree": 3, "disagree": 0}, "on_each_pair's_order": {"agree": 2, "disagree": 0, "too_close_to_tell": 1}, "mean_difference": -0.01, "mean_absolute_difference_as_percent_of_the_mean_size": 1.9, "mean_absolute_difference_in_changes_between_members_as_percent_of_their_mean_size": 0.0}}}]}